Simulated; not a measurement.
{"formula": "CeIrPtSi2", "space_group": "P4/nmm", "property": "Bader charges", "method": {"name": "r²SCAN, with Bader's analysis of the density", "program": "our DFT code", "known_error": "In our tests on over 100 crystals, our DFT code's and VASP's mean charges of an element differed by 0.01 e in the median, and by about 0.3 e at most, in perchlorates, where our DFT code's match a calculation with all the electrons."}, "notes": ["A Bader charge is not an oxidation state: in a salt it's usually smaller, and in an alloy it also counts how the atoms share the space.", "Our own script averages the atoms' charges, and gives any maximum of the density on a bond between two like atoms of a non-metal or metalloid to those atoms.", "Electrons between the atoms, as in an electride, count as an atom's unless the density has a maximum there.", "The values leave out spin–orbit coupling.", "The remaining notes are on the crystal's structure and ground state.", "r²SCAN leaves the 4f electron of trivalent Ce at the Fermi level, which can make an insulator a metal. A partly filled 4f shell has several states in r²SCAN, and a calculation can end in one that is up to 0.1 eV per atom above the lowest.", "r²SCAN can give a metal moments that are too large, or that the real one lacks, and can choose the wrong order."], "structure": {"origin_choice": 2, "cell": {"a": 4.183, "c": 9.927}, "sites": [["Ce", "2c", 0.25, 0.25, 0.2537], ["Ir", "2a", 0.75, 0.25, 0], ["Pt", "2c", 0.25, 0.25, 0.6253], ["Si", "2b", 0.75, 0.25, 0.5], ["Si", "2c", 0.25, 0.25, 0.8733]], "relaxed_in": "r²SCAN", "starting_structure": "a guess, made by putting other elements into another crystal's structure, and relaxing or resizing it with learned potentials"}, "values": {"mean_charges_e": {"Ce": 1.63, "Ir": -1.4, "Pt": -2.07, "Si": 0.92}, "mean_basin_volumes_Å3": {"Ce": 18.8, "Ir": 21.6, "Pt": 23.9, "Si": 11.3}}, "ground_state": {"method": "r²SCAN", "program": "our DFT code", "energy_above_hull_meV_per_atom": 0, "magnetic_order": "antiferromagnetic"}, "run_times": {"this_property": ["Our DFT code, r²SCAN single point with Bader charges (20 atoms, 288 k-points, spin-polarised): 3.1 min on 16 vCPUs (Intel Xeon)."]}}